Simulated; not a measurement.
{"formula": "Mg3Pt2Sn2", "space_group": "P6_3/mmc", "property": "orbital make-up of the electronic states", "method": {"name": "r²SCAN, with Löwdin's projections of the states", "program": "our DFT code", "known_error": "In our tests on 61 crystals, our DFT code and VASP agreed within 0.05 eV on a centre and 1 point on a share nine times in ten, but another choice of orbitals often changes a share by 10 to 60% of itself, and typically moves a centre by 0.1 eV, or by 0.3 for an early metal's d and 0.7 for a metal's p."}, "notes": ["Our DFT code projects the states on free atoms' orbitals, made orthogonal by Löwdin's method, and our own script averages over energy, so counts and shares are approximate.", "A shell's centre is the mean energy of the middle 80% of its filled states, over all its element's atoms, and its marks are the means around their 10% and 90% points. Its count includes its share of the bonds, so a formally empty shell has one too.", "Energies are from the Fermi level, and states are counted down to −12 eV, or −17 for Sn 5s and Sn 5p. A shell may have gaps between its marks, so its centre is a mean and needn't be a level. Weight in a distant band can pull a mark far out, and the centre too.", "Densities of states are of both spins, and are converged to about 5%, except beside narrow peaks and in dips. Those at the Fermi level are averaged over about 0.1 eV, so beside a steep edge they take in its tail.", "These states are calculated without spin–orbit coupling, which would split Pt 5d and Sn 5p."], "caution": "Some of these results are doubtful; see the notes after them.", "values": {"filled_shells": {"Pt 5d": {"electrons_per_atom": 9.2, "centre_eV": -3.78, "lower_mark_eV": -4.9, "upper_mark_eV": -2.5}, "Sn 5s": {"electrons_per_atom": 1.6, "centre_eV": -7.52, "lower_mark_eV": -9.7, "upper_mark_eV": -2.4}, "Sn 5p": {"electrons_per_atom": 3.0, "centre_eV": -3.22, "lower_mark_eV": -6.5, "upper_mark_eV": -0.6}}, "states_at_the_fermi_level_per_eV_per_atom": 0.29, "mean_states_per_eV_per_atom_in_ranges_from_the_fermi_level": {"−1.5 to 0 eV": 0.38, "−0.3 to 0 eV": 0.3, "0 to 0.3 eV": 0.28, "0 to 1.5 eV": 0.28}, "shares_at_the_fermi_level_percent": {"Sn 5p": 36, "Pt 5d": 12, "Sn 5s": 6, "the rest": 47}, "states_at_the_fermi_level_per_eV_per_atom_of_its_element": {"Pt 5d": 0.12, "Sn 5s": 0.057, "Sn 5p": 0.36}}, "structure": {"cell": {"a": 4.474, "c": 16.206}, "sites": [["Mg", "2c", "1/3", "2/3", 0.25], ["Mg", "4e", 0, 0, 0.1627], ["Pt", "2a", 0, 0, 0], ["Pt", "2d", "1/3", "2/3", 0.75], ["Sn", "4f", "1/3", "2/3", 0.5685]], "relaxed_in": "r²SCAN", "starting_structure": "a guess, made by putting other elements into another crystal's structure, and relaxing or resizing it with learned potentials"}, "ground_state": {"method": "r²SCAN", "program": "our DFT code", "energy_above_hull_meV_per_atom": 68, "magnetic_order": "none"}, "notes_on_the_results": {"notes": ["Within 1.5 eV of the Fermi level the density of states, per eV and atom and averaged over about 0.1 eV, is highest (0.48) at −1.25 eV. Within 1.5 eV of the Fermi level it is lowest (0.18) at +0.60 eV.", "The rest of the states lies in shells that aren't named, such as most elements' outer s, or in no orbital, as between the atoms. At the Fermi level it is so large that the named shells are a poor description. Most metals' empty p shells aren't projected on, so their neighbours' counts and shares take in part of that weight."]}, "run_times": {"this_property": ["Our DFT code, r²SCAN single point with density of states (14 atoms, 243 k-points, 1,156-point k-mesh for the density of states): 26 s on 16 vCPUs (Intel Xeon)."]}}